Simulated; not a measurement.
{"formula": "K3WS4", "space_group": "Pnma", "property": "Bader charges", "method": {"name": "r²SCAN+rVV10, with Bader's analysis of the density", "program": "our DFT code", "known_error": "In our tests on over 100 crystals, our DFT code's and VASP's mean charges of an element differed by 0.01 e in the median, and by about 0.3 e at most, in perchlorates, where our DFT code's match a calculation with all the electrons."}, "notes": ["A Bader charge is not an oxidation state: in a salt it's usually smaller, and in an alloy it also counts how the atoms share the space.", "Our own script averages the atoms' charges, and gives any maximum of the density on a bond between two like atoms of a non-metal or metalloid to those atoms.", "The values leave out spin–orbit coupling.", "The remaining notes are on the crystal's structure and ground state.", "The magnetic orders were compared without spin–orbit coupling, which is strong on W, and can change which is lowest.", "r²SCAN+rVV10 can choose the wrong magnetic order, or give one to a crystal that really has none."], "caution": "The crystal's structure or ground state is in some doubt; see the notes after the results.", "values": {"mean_charges_e": {"K": 0.83, "W": 1.65, "S": -1.03}, "mean_basin_volumes_Å3": {"K": 21.6, "W": 16.3, "S": 35.7}}, "structure": {"cell": {"a": 9.159, "b": 10.481, "c": 9.324}, "sites": [["K", "4c", 0.1354, 0.25, 0.0789], ["K", "8d", 0.0521, 0.544, 0.2921], ["W", "4c", 0.2169, 0.25, 0.5144], ["S", "4c", 0.1978, 0.25, 0.7537], ["S", "4c", 0.4957, 0.25, 0.0902], ["S", "8d", 0.1687, 0.5696, 0.9544]], "relaxed_in": "r²SCAN+rVV10", "starting_structure": "a guess, made by putting other elements into another crystal's structure, and relaxing or resizing it with learned potentials"}, "ground_state": {"method": "r²SCAN+rVV10", "program": "our DFT code", "energy_above_hull_meV_per_atom": 0, "magnetic_order": "antiferromagnetic"}, "notes_on_the_results": {"notes": ["The remaining notes are on the crystal's structure and ground state.", "Calculated moments can open a gap as narrow as this crystal's in one that is really a metal, as r²SCAN's do in TaSe₂, though a real gap may also be wider."]}, "run_times": {"this_property": ["Our DFT code, r²SCAN+rVV10 single point with Bader charges (32 atoms, 54 k-points, spin-polarised): 4.1 min on 16 vCPUs (Intel Xeon)."]}}